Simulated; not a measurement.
{"material": "P4₂/nmc Nb₄O₅(201) on P6₃/mmc WSe₂(0001)", "family": "metals on semiconductors and insulators", "design": {"substrate": "WSe2", "film": "Nb4O5", "fit": 1}, "method": "One abrupt interface between two stoichiometric slabs in vacuum, at 0 K, with the film strained to the substrate. Indices are on the axes of each space group's standard setting. Each crystal was relaxed beforehand in r²SCAN+rVV10 in VASP. The learned potential PET-MAD ranked its faces and endings, and with D3 chose the arrangement, and but for magnetic metals and some other magnets set the film's thinning and inner displacements and each slab's far face, which DFT holds as they are. r²SCAN+rVV10 in our DFT code (PAW, 480 eV, dipole correction) relaxed up to 6 Å on each side of the interface, and the same atoms of each slab alone, for up to three pairs of endings. The values are those of the pair with the highest work of separation less the cost of its two cuts, which is the potential's less what the bare slabs gain in DFT. That pair's bare film is then compared, by its shape, with a table, made once beforehand, of the substrates that this library's calculations relaxed for the same cut of its face. Here the most like of them lies clearly above the lowest in a cell that tiles this one, of those with no more paired anions. So the film is also started from that lowest slab, strained to fit, and relaxed and run in the same way as the search's. It ends 0.17 J/m² lower, so the work of separation, the film's bare levels and the dipole are that film's. Band edges are those of the unstrained bulk crystals in HSE06, plus any spin–orbit shift, lined up by the atoms' potentials in each slab's middle, and followed to the interface along any field there. The spin–orbit shifts of WSe₂ are from r²SCAN in VASP.", "check_against_measurements": {"summary": "The barriers were compared with published measurements on 249 pairs, whatever face was measured and with a pair's two barriers related by its measured gap, and were 0.45 eV off for electrons and 0.53 for holes (root mean square), with the largest misses on wide gaps. Their differences between two substrates under one metal beat predicting none, though for electrons only narrowly without the gaps of over 5 eV, but those between two metals on one substrate didn't: they were 0.44 eV off against 0.38, though 70% of those measured at 0.2 eV or more had the right sign. The works were compared with those of 62 pairs, mostly from liquid drops on ceramics or glass and then raised by 28% (the median by which the solid metals' calculated surface energies exceed their liquids' measured surface tensions), and were 0.76 J/m² too high on average, most of all on nitrides, SiC and diamond, and their differences were worse than predicting none (1.04 against 0.54 J/m²). The dipole is unchecked. Where two metals' barriers were calculated to differ by 0.65 eV or more, the measured difference was typically a third of that, so a ranking of metals is the calculation's, and may not hold in real contacts. The 25 electron barriers that were calculated at 0.6 eV or less, with 1.5 eV or more for holes, were 0.5 eV too low on average. About a fifth of the library was added after this comparison: most of its magnets, ordered alloys and semimetals, every crystal of over 24 atoms, and those with Pr, Nd or a noble gas. Eleven electron barriers with those metals, seven of them Cr's, were then 0.77 eV off, or 0.43 without Cr on BN, which was 2.2 eV too low. Three more were stopped unfinished.", "properties": {"electron barrier": {"bar": "missed, with an error in a change of substrate of 0.63 eV, against a bar of 0.40 and 1.31 for predicting no change", "least_change_taken_as_resolved": "0.65 eV"}, "hole barrier": {"bar": "missed, with an error in a change of substrate of 0.80 eV, against a bar of 0.40 and 1.71 for predicting no change", "least_change_taken_as_resolved": "0.8 eV"}}, "failed": {"a barrier's change between two metals on one substrate": "an error of 0.44 eV, against a bar of 0.40 and 0.38 for predicting no change", "work of separation": "an error in a change of 1.04 J/m², against a bar of 0.45 and 0.54 for predicting no change"}}, "known_limit": "Against measurements of liquid metals on crystals with a gap, this method's works of separation did worse than predicting no change. They are those of ideal, clean faces, and can be many times the measured ones, above all on diamond, SiC and nitrides.", "warnings": ["Nothing tests how far the two crystals would react in time, or whether this interface could be grown. Other faces, endings or oxygen contents can give very different values."], "caution": "Some of these results are doubtful; see the notes after them.", "substrate": {"formula": "WSe2", "space_group": "P6_3/mmc", "lattice_lengths_A": [3.299, 3.299, 13.083], "face": "(0001)", "cells_in_the_ending": 1, "outer_planes_before_relaxing": "Se, W at 1.7 Å", "on_the_relaxed_bare_face": "each element's outermost atom lies at a depth of 0.0 Å for Se and 1.7 Å for W", "hse06_gap_eV": 1.4, "r2scan_rvv10_gap_without_spin_orbit_coupling_eV": 1.12, "spin_orbit_coupling_included": true, "bare_ionisation_energy_eV": 5.12, "bare_electron_affinity_eV": 3.72}, "film": {"formula": "Nb4O5", "space_group": "P4_2/nmc", "lattice_lengths_A": [6.645, 6.645, 4.8], "face": "(201)", "cells_in_the_ending": 1, "outer_planes_before_relaxing": "O₃, NbO₂ at 0.4 Å, Nb₆ at 0.9 Å, NbO₂ at 1.3 Å", "on_the_relaxed_bare_face": "each element's outermost atom lies at a depth of 0.0 Å for O and 0.9 Å for Nb", "note": "The lattice lengths are the unstrained crystal's, and the bare levels the strained film's.", "bare_work_function_eV": 3.72}, "fit": "1 cell of Nb₄O₅(201) on 8 of WSe₂(0001), with [010] along [11-20], in 75.4 Å² and 186 atoms; the film is strained by −0.7% and −2.1% in the plane and +1.2% along its normal", "values": {"electron_barrier_eV": 0.25, "hole_barrier_eV": 1.15, "work_of_separation_J_per_m2": 0.59, "shortest_distance_across_A": 2.69, "interface_dipole_eV": -0.26}, "standard_errors": {}, "definitions": {"electron_barrier_eV": "The substrate's conduction edge less the Fermi level.", "hole_barrier_eV": "The Fermi level less the substrate's valence edge.", "work_of_separation_J_per_m2": "The energy to part the interface into two relaxed slabs, with the film still strained.", "shortest_distance_across_A": "The shortest distance between an atom of the substrate and one of the film.", "interface_dipole_eV": "How far joining raises the film's levels against the substrate's, from where a common vacuum level puts them."}, "search": ["the learned potential PET-MAD, with D3's dispersion, relaxed 32 placings, and has a work of separation of 0.94 J/m² for this one, against its own bare slabs", "WSe₂ ends, before relaxing and in one cell of its face, in Se, W at 1.7 Å", "Nb₄O₅ ends, before relaxing and in one cell of its face, in O₃, NbO₂ at 0.4 Å, Nb₆ at 0.9 Å, NbO₂ at 1.3 Å"], "other_endings": [], "bonding": "shortest distance across 2.69 Å (Nb–Se, the film's atom first); contacts within 1.17 times their covalent radii and 0.7 Å of both atoms' shortest: Nb–Se 9.3 per nm² at 2.69–3.25 Å", "structure": {"cell_A": [[6.599, 0.0, 0.0], [0.0, 11.429, 0.0], [0.0, 0.0, 51.2]], "symbols": "Se W Se Se W Se Se W Se Se W Se Se W Se Se W Se Se W Se Se W Se Se W Se Se W Se Se W Se Se W Se Se W Se Se W Se Se W Se Se W Se Se W Se Se W Se Se W Se Se W Se Se W Se Se W Se Se W Se Se W Se Se W Se Se W Se Se W Se Se W Se Se W Se Se W Se Se W Se Se W Se O O O O O Nb Nb Nb Nb Nb Nb Nb Nb O O O O O O O O O O Nb Nb Nb Nb Nb Nb Nb Nb O O O O O O O O O O Nb Nb Nb Nb Nb Nb Nb Nb O O O O O O O O O O Nb Nb Nb Nb Nb Nb Nb Nb O O O O O O O O O O Nb Nb Nb Nb Nb Nb Nb Nb O O O O O", "substrate_atoms": 96, "positions_from_the_learned_potential_A": [[1.66, 0.95, 6.58], [0.0, 1.9, 8.25], [1.65, 0.95, 9.91], [6.6, 1.9, 13.22], [1.65, 0.95, 14.89], [6.6, 1.9, 16.55], [1.65, 0.95, 19.76], [6.6, 1.9, 21.43], [1.65, 0.95, 23.1], [6.58, 0.05, 26.29], [1.64, 10.52, 27.93], [0.0, 11.42, 29.61], [4.96, 0.95, 6.58], [3.3, 1.9, 8.25], [4.95, 0.95, 9.91], [3.3, 1.9, 13.22], [4.95, 0.95, 14.89], [3.3, 1.9, 16.55], [4.95, 0.95, 19.76], [3.3, 1.9, 21.43], [4.95, 0.95, 23.1], [3.29, 0.05, 26.29], [4.94, 10.51, 27.94], [3.27, 11.42, 29.61], [3.31, 3.8, 6.58], [1.65, 4.76, 8.25], [3.3, 3.8, 9.91], [1.65, 4.76, 13.22], [3.3, 3.81, 14.89], [1.65, 4.76, 16.55], [3.3, 3.81, 19.76], [1.65, 4.76, 21.43], [3.3, 3.81, 23.1], [1.64, 2.88, 26.33], [3.28, 1.93, 27.99], [1.64, 2.87, 29.66], [1.66, 6.66, 6.58], [0.0, 7.61, 8.25], [1.65, 6.66, 9.91], [6.6, 7.62, 13.22], [1.65, 6.67, 14.89], [6.6, 7.62, 16.55], [1.65, 6.67, 19.76], [6.6, 7.62, 21.43], [1.65, 6.67, 23.1], [6.59, 5.71, 26.31], [1.64, 4.78, 27.99], [6.58, 5.73, 29.64], [0.01, 3.8, 6.58], [4.95, 4.76, 8.25], [0.0, 3.8, 9.91], [4.95, 4.76, 13.22], [6.6, 3.81, 14.89], [4.95, 4.76, 16.55], [6.6, 3.81, 19.76], [4.95, 4.76, 21.43], [6.6, 3.81, 23.1], [4.94, 2.88, 26.33], [6.59, 1.93, 27.99], [4.94, 2.91, 29.63], [4.96, 6.66, 6.58], [3.3, 7.61, 8.25], [4.95, 6.66, 9.91], [3.3, 7.62, 13.22], [4.95, 6.67, 14.89], [3.3, 7.62, 16.55], [4.95, 6.67, 19.76], [3.3, 7.62, 21.43], [4.95, 6.67, 23.1], [3.28, 5.71, 26.31], [4.93, 4.79, 27.98], [3.29, 5.73, 29.65], [3.31, 9.52, 6.58], [1.65, 10.47, 8.25], [3.3, 9.52, 9.91], [1.65, 10.48, 13.22], [3.3, 9.52, 14.89], [1.65, 10.48, 16.55], [3.3, 9.52, 19.76], [1.65, 10.48, 21.43], [3.3, 9.52, 23.1], [1.64, 8.58, 26.29], [3.29, 7.62, 27.95], [1.64, 8.62, 29.56], [0.01, 9.52, 6.58], [4.95, 10.47, 8.25], [0.0, 9.52, 9.91], [4.95, 10.48, 13.22], [6.6, 9.52, 14.89], [4.95, 10.48, 16.55], [6.6, 9.52, 19.76], [4.95, 10.48, 21.43], [6.6, 9.52, 23.1], [4.94, 8.59, 26.29], [6.58, 7.62, 27.95], [4.94, 8.6, 29.56], [0.05, 2.19, 44.62], [3.2, 2.19, 44.61], [1.63, 10.7, 44.32], [0.2, 8.08, 44.35], [3.05, 8.08, 44.34], [4.92, 1.24, 44.08], [1.63, 6.67, 43.7], [3.49, 9.98, 43.79], [6.36, 9.98, 43.79], [2.95, 3.88, 43.48], [0.31, 3.87, 43.48], [4.93, 7.43, 43.61], [1.62, 1.3, 43.4], [6.32, 5.88, 43.26], [3.54, 5.88, 43.26], [4.93, 3.08, 42.95], [6.31, 0.48, 42.78], [3.54, 0.49, 42.78], [0.21, 9.63, 41.86], [3.04, 9.63, 41.86], [1.63, 6.96, 41.79], [0.21, 4.2, 41.42], [3.04, 4.2, 41.42], [4.93, 8.79, 41.36], [1.63, 2.74, 41.07], [3.62, 6.12, 41.05], [6.24, 6.12, 41.05], [2.98, 0.06, 40.83], [0.28, 0.05, 40.82], [4.93, 3.41, 40.79], [1.63, 8.81, 40.52], [6.34, 1.99, 40.43], [3.51, 1.99, 40.43], [4.92, 10.68, 40.24], [6.34, 7.98, 40.05], [3.51, 7.98, 40.05], [0.23, 5.73, 39.1], [3.03, 5.74, 39.09], [1.63, 3.04, 38.89], [0.22, 0.3, 38.69], [3.03, 0.3, 38.69], [4.93, 4.93, 38.57], [1.63, 10.29, 38.3], [3.57, 2.25, 38.3], [6.28, 2.25, 38.3], [2.98, 7.6, 38.06], [0.28, 7.59, 38.06], [4.93, 10.99, 38.07], [1.63, 4.91, 37.79], [6.33, 9.54, 37.67], [3.53, 9.54, 37.67], [4.93, 6.81, 37.48], [6.32, 4.11, 37.27], [3.53, 4.11, 37.27], [0.21, 1.88, 36.32], [3.04, 1.88, 36.32], [1.63, 10.58, 36.12], [0.21, 7.86, 35.94], [3.04, 7.86, 35.94], [4.93, 1.04, 35.83], [1.63, 6.43, 35.55], [3.57, 9.8, 35.55], [6.28, 9.8, 35.55], [2.95, 3.73, 35.29], [0.31, 3.73, 35.29], [4.93, 7.1, 35.3], [1.63, 1.04, 35.02], [6.34, 5.65, 34.91], [3.51, 5.65, 34.91], [4.93, 2.89, 34.57], [6.35, 0.23, 34.52], [3.51, 0.23, 34.52], [0.26, 9.4, 33.6], [2.99, 9.4, 33.6], [1.63, 6.84, 33.45], [0.23, 3.98, 33.09], [3.03, 3.98, 33.09], [4.93, 8.6, 33.03], [1.63, 2.47, 32.73], [3.61, 5.96, 32.83], [6.25, 5.96, 32.83], [3.03, 11.31, 32.57], [0.22, 11.3, 32.57], [4.93, 3.19, 32.63], [1.63, 8.61, 32.29], [6.35, 1.77, 32.15], [3.5, 1.77, 32.15], [4.93, 10.55, 32.19], [6.43, 7.71, 31.87], [3.42, 7.71, 31.87]], "relaxed_positions_A": [[1.66, 0.95, 6.58], [0.0, 1.9, 8.25], [1.65, 0.95, 9.91], [6.6, 1.9, 13.22], [1.65, 0.95, 14.89], [6.6, 1.9, 16.55], [1.65, 0.95, 19.76], [6.6, 1.9, 21.43], [1.65, 0.95, 23.1], [6.57, 0.05, 26.36], [1.63, 10.52, 28.0], [0.01, 11.42, 29.7], [4.96, 0.95, 6.58], [3.3, 1.9, 8.25], [4.95, 0.95, 9.91], [3.3, 1.9, 13.22], [4.95, 0.95, 14.89], [3.3, 1.9, 16.55], [4.95, 0.95, 19.76], [3.3, 1.9, 21.43], [4.95, 0.95, 23.1], [3.29, 0.05, 26.36], [4.93, 10.5, 28.02], [3.26, 11.42, 29.7], [3.31, 3.8, 6.58], [1.65, 4.76, 8.25], [3.3, 3.8, 9.91], [1.65, 4.76, 13.22], [3.3, 3.81, 14.89], [1.65, 4.76, 16.55], [3.3, 3.81, 19.76], [1.65, 4.76, 21.43], [3.3, 3.81, 23.1], [1.63, 2.87, 26.39], [3.27, 1.93, 28.07], [1.63, 2.88, 29.74], [1.66, 6.66, 6.58], [0.0, 7.61, 8.25], [1.65, 6.66, 9.91], [6.6, 7.62, 13.22], [1.65, 6.67, 14.89], [6.6, 7.62, 16.55], [1.65, 6.67, 19.76], [6.6, 7.62, 21.43], [1.65, 6.67, 23.1], [6.59, 5.72, 26.37], [1.63, 4.78, 28.04], [6.58, 5.73, 29.71], [0.01, 3.8, 6.58], [4.95, 4.76, 8.25], [0.0, 3.8, 9.91], [4.95, 4.76, 13.22], [6.6, 3.81, 14.89], [4.95, 4.76, 16.55], [6.6, 3.81, 19.76], [4.95, 4.76, 21.43], [6.6, 3.81, 23.1], [4.93, 2.88, 26.4], [6.59, 1.93, 28.07], [4.93, 2.92, 29.72], [4.96, 6.66, 6.58], [3.3, 7.61, 8.25], [4.95, 6.66, 9.91], [3.3, 7.62, 13.22], [4.95, 6.67, 14.89], [3.3, 7.62, 16.55], [4.95, 6.67, 19.76], [3.3, 7.62, 21.43], [4.95, 6.67, 23.1], [3.28, 5.72, 26.37], [4.93, 4.8, 28.04], [3.28, 5.73, 29.71], [3.31, 9.52, 6.58], [1.65, 10.47, 8.25], [3.3, 9.52, 9.91], [1.65, 10.48, 13.22], [3.3, 9.52, 14.89], [1.65, 10.48, 16.55], [3.3, 9.52, 19.76], [1.65, 10.48, 21.43], [3.3, 9.52, 23.1], [1.63, 8.6, 26.35], [3.29, 7.64, 28.02], [1.63, 8.65, 29.66], [0.01, 9.52, 6.58], [4.95, 10.47, 8.25], [0.0, 9.52, 9.91], [4.95, 10.48, 13.22], [6.6, 9.52, 14.89], [4.95, 10.48, 16.55], [6.6, 9.52, 19.76], [4.95, 10.48, 21.43], [6.6, 9.52, 23.1], [4.93, 8.6, 26.35], [6.58, 7.64, 28.02], [4.93, 8.61, 29.65], [0.05, 2.16, 44.68], [3.21, 2.16, 44.67], [1.63, 10.68, 44.38], [0.21, 8.06, 44.41], [3.06, 8.05, 44.4], [4.93, 1.21, 44.15], [1.63, 6.65, 43.76], [3.5, 9.96, 43.85], [6.36, 9.96, 43.85], [2.95, 3.85, 43.54], [0.31, 3.85, 43.54], [4.93, 7.41, 43.68], [1.63, 1.27, 43.46], [6.32, 5.86, 43.32], [3.54, 5.85, 43.32], [4.93, 3.06, 43.01], [6.31, 0.46, 42.84], [3.54, 0.46, 42.84], [0.22, 9.6, 41.92], [3.04, 9.61, 41.92], [1.63, 6.93, 41.85], [0.22, 4.17, 41.48], [3.04, 4.18, 41.48], [4.93, 8.77, 41.42], [1.63, 2.72, 41.13], [3.62, 6.09, 41.11], [6.24, 6.09, 41.11], [2.98, 0.03, 40.89], [0.28, 0.03, 40.89], [4.93, 3.39, 40.85], [1.63, 8.79, 40.58], [6.35, 1.96, 40.49], [3.51, 1.96, 40.49], [4.93, 10.66, 40.3], [6.35, 7.95, 40.11], [3.51, 7.95, 40.11], [0.23, 5.71, 39.16], [3.03, 5.71, 39.16], [1.63, 3.01, 38.95], [0.23, 0.28, 38.75], [3.03, 0.28, 38.75], [4.93, 4.91, 38.64], [1.63, 10.26, 38.36], [3.58, 2.23, 38.37], [6.28, 2.22, 38.37], [2.98, 7.57, 38.12], [0.28, 7.57, 38.12], [4.93, 10.96, 38.13], [1.63, 4.89, 37.85], [6.33, 9.52, 37.73], [3.53, 9.51, 37.73], [4.93, 6.79, 37.54], [6.33, 4.09, 37.33], [3.53, 4.09, 37.33], [0.22, 1.85, 36.37], [3.05, 1.86, 36.37], [1.63, 10.56, 36.16], [0.22, 7.85, 35.99], [3.04, 7.85, 35.99], [4.93, 1.01, 35.89], [1.63, 6.42, 35.64], [3.57, 9.79, 35.6], [6.29, 9.79, 35.6], [2.94, 3.71, 35.36], [0.32, 3.71, 35.36], [4.93, 7.1, 35.37], [1.63, 1.06, 35.05], [6.35, 5.64, 35.0], [3.52, 5.64, 35.0], [4.93, 2.91, 34.64], [6.34, 0.22, 34.57], [3.52, 0.22, 34.57], [0.28, 9.41, 33.65], [2.99, 9.41, 33.65], [1.63, 6.81, 33.49], [0.24, 4.0, 33.12], [3.03, 4.0, 33.12], [4.93, 8.58, 33.07], [1.63, 2.47, 32.81], [3.61, 5.96, 32.93], [6.25, 5.96, 32.93], [3.05, 11.27, 32.6], [0.22, 11.27, 32.6], [4.93, 3.15, 32.74], [1.63, 8.6, 32.36], [6.33, 1.76, 32.25], [3.53, 1.76, 32.25], [4.93, 10.54, 32.21], [6.42, 7.69, 31.92], [3.44, 7.7, 31.92]], "largest_force_eV_per_A": 0.053}, "notes_on_the_results": {"warnings": ["The joined cell has rearranged, moving an atom of Se in WSe₂ by 1.9 Å, and another search could end elsewhere.", "Alone, the slab of WSe₂ has rearranged, moving an atom of Se by 1.9 Å, much as in the joined cell. Its bare levels are that slab's, and the work is measured against it.", "Alone, the slab of Nb₄O₅ has rearranged, moving an atom of O by 2.7 Å. Its bare levels are that slab's, and the work is measured against it.", "The joined cell is the search's own, and wasn't started again from the lower bare film, so it may not be the lowest. A lower one would have a higher work, and could have another line-up and dipole.", "The comparison with measurements had each search's own bare slabs and joined cell, so it doesn't test a work that is found this way."]}, "run_times": ["structure search with the learned potential PET-MAD and D3 (186 atoms): 359 s on 16 vCPUs (AMD EPYC).", "r²SCAN+rVV10 potentials and edges of a bulk crystal in our DFT code (6 atoms): 6 s on 16 vCPUs (AMD EPYC).", "HSE06 band edges of a bulk crystal in our DFT code (6 atoms): 15 s on 16 vCPUs (AMD EPYC).", "r²SCAN+rVV10 relaxation of a slab in our DFT code, 3 runs (90 to 186 atoms): 228 to 1,769 s each on 16 vCPUs (AMD EPYC).", "r²SCAN+rVV10 single point of a slab in our DFT code (186 atoms): 879 s on 60 vCPUs (Intel Xeon).", "r²SCAN+rVV10 single point of a slab in our DFT code, 2 runs (90 to 96 atoms): 135 to 286 s each on 16 vCPUs (AMD EPYC).", "r²SCAN+rVV10 relaxation of the film that starts from the table's slab in our DFT code (90 atoms): 160 s on 16 vCPUs (Intel Xeon).", "r²SCAN+rVV10 single point of the film that starts from the table's slab in our DFT code (90 atoms): 238 s on 16 vCPUs (Intel Xeon).", "HSE06 band edges of WSe₂, at listed points and over the zone, in our DFT code (6 atoms): 14 s on 16 vCPUs (AMD EPYC)."]}